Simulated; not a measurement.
{"series": "Ordered monolayers: R = undec-10-enyl; bare Au(111); 3.92 molecules per nm²", "what_changes": "the head", "about": "These values are gathered from the members' own records, and the series may have further members that aren't given here. A pair of members is compared in the methods that have both. The methods disagree on it if two put it in opposite orders, each by more than any stated margin, and it's otherwise too close to tell if one is within that margin. Signs are counted likewise. A percentage is null where the mean size is within the margin. Agreement between methods doesn't show that they're right.", "quantities": [{"quantity": "the energy of the equation, per molecule, in eV", "methods_and_checks": ["Plane-wave PAW DFT in VASP 6.6.1, at 0 K with no vibrations. rev-vdW-DF2 relaxed the structures, and r²SCAN+rVV10, optB88-vdW and BEEF-vdW are single points on those. These calculations missed our marks against measured monolayers, as their changes of work function are off by 69 to 87%, mostly too negative, and their energies are unchecked. A second, harder search of 55 random layers found a packing over 0.1 eV lower for 3 of them, by up to 0.3 eV (16%). It moved their changes of work function, which depend strongly on the packing, by about 0.14 eV (12%) on average, and by up to 1.6 eV."], "members": [{"member": "R–COOH → RCOO* + ½ H₂", "rev-vdW-DF2": -0.55, "r²SCAN+rVV10": -0.61, "optB88-vdW": -0.97, "BEEF-vdW": -0.21}, {"member": "R–PO(OH)₂ → RPO₃H* + ½ H₂", "rev-vdW-DF2": -1.18, "r²SCAN+rVV10": -1.35, "optB88-vdW": -1.64, "BEEF-vdW": -0.6}, {"member": "R–SH → RS* + ½ H₂", "rev-vdW-DF2": -1.38, "r²SCAN+rVV10": -1.48, "optB88-vdW": -1.67, "BEEF-vdW": -0.7}], "agreement": {"margin": 0.1, "all methods": {"on_each_member's_sign": {"agree": 3, "disagree": 0}, "on_each_pair's_order": {"agree": 2, "disagree": 0, "too_close_to_tell": 1}}, "r²SCAN+rVV10 against rev-vdW-DF2": {"on_each_member's_sign": {"agree": 3, "disagree": 0}, "on_each_pair's_order": {"agree": 3, "disagree": 0}, "mean_difference": -0.11, "mean_absolute_difference_as_percent_of_the_mean_size": 10.6, "mean_absolute_difference_in_changes_between_members_as_percent_of_their_mean_size": 13.3}, "optB88-vdW against rev-vdW-DF2": {"on_each_member's_sign": {"agree": 3, "disagree": 0}, "on_each_pair's_order": {"agree": 2, "disagree": 0, "too_close_to_tell": 1}, "mean_difference": -0.39, "mean_absolute_difference_as_percent_of_the_mean_size": 37.6, "mean_absolute_difference_in_changes_between_members_as_percent_of_their_mean_size": 20.5}, "BEEF-vdW against rev-vdW-DF2": {"on_each_member's_sign": {"agree": 3, "disagree": 0}, "on_each_pair's_order": {"agree": 2, "disagree": 0, "too_close_to_tell": 1}, "mean_difference": 0.533, "mean_absolute_difference_as_percent_of_the_mean_size": 51.4, "mean_absolute_difference_in_changes_between_members_as_percent_of_their_mean_size": 41.0}}}, {"quantity": "the change of work function, in eV", "methods_and_checks": ["Plane-wave PAW DFT in VASP 6.6.1, at 0 K with no vibrations. rev-vdW-DF2 relaxed the structures, and r²SCAN+rVV10, optB88-vdW and BEEF-vdW are single points on those. These calculations missed our marks against measured monolayers, as their changes of work function are off by 69 to 87%, mostly too negative, and their energies are unchecked. A second, harder search of 55 random layers found a packing over 0.1 eV lower for 3 of them, by up to 0.3 eV (16%). It moved their changes of work function, which depend strongly on the packing, by about 0.14 eV (12%) on average, and by up to 1.6 eV."], "members": [{"member": "R–COOH → RCOO* + ½ H₂", "rev-vdW-DF2": -0.59, "r²SCAN+rVV10": -0.46, "optB88-vdW": -0.56, "BEEF-vdW": -0.35}, {"member": "R–PO(OH)₂ → RPO₃H* + ½ H₂", "rev-vdW-DF2": -0.62, "r²SCAN+rVV10": -0.47, "optB88-vdW": -0.59, "BEEF-vdW": -0.37}, {"member": "R–SH → RS* + ½ H₂", "rev-vdW-DF2": -1.21, "r²SCAN+rVV10": -1.12, "optB88-vdW": -1.2, "BEEF-vdW": -1.0}], "agreement": {"margin": 0.3, "all methods": {"on_each_member's_sign": {"agree": 3, "disagree": 0}, "on_each_pair's_order": {"agree": 2, "disagree": 0, "too_close_to_tell": 1}}, "r²SCAN+rVV10 against rev-vdW-DF2": {"on_each_member's_sign": {"agree": 3, "disagree": 0}, "on_each_pair's_order": {"agree": 2, "disagree": 0, "too_close_to_tell": 1}, "mean_difference": 0.123, "mean_absolute_difference_as_percent_of_the_mean_size": 15.3, "mean_absolute_difference_in_changes_between_members_as_percent_of_their_mean_size": 9.7}, "optB88-vdW against rev-vdW-DF2": {"on_each_member's_sign": {"agree": 3, "disagree": 0}, "on_each_pair's_order": {"agree": 2, "disagree": 0, "too_close_to_tell": 1}, "mean_difference": 0.0233, "mean_absolute_difference_as_percent_of_the_mean_size": 2.9, "mean_absolute_difference_in_changes_between_members_as_percent_of_their_mean_size": 3.2}, "BEEF-vdW against rev-vdW-DF2": {"on_each_member's_sign": {"agree": 3, "disagree": 0}, "on_each_pair's_order": {"agree": 2, "disagree": 0, "too_close_to_tell": 1}, "mean_difference": 0.233, "mean_absolute_difference_as_percent_of_the_mean_size": 28.9, "mean_absolute_difference_in_changes_between_members_as_percent_of_their_mean_size": 6.5}}}]}